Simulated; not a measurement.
{"formula": "Ti6SiTe2", "space_group": "P-62m", "property": "plasma frequency and Fermi velocity", "method": {"name": "r²SCAN", "program": "The DFT code and BoltzTraP2 26.3.1", "known_error": "In our tests on 28 metals, its plasma frequencies missed the measured ones by 13% in the median and were mostly too high, most of all in the magnets Fe and FeSn, at 1.7 and 2.6 times the measured."}, "notes": ["BoltzTraP2 interpolated the bands from 273 irreducible k-points. The sums over the Fermi surface are at 300 K, without spin–orbit coupling. The plasma frequency is Drude's, unscreened. All electrons are taken to have one mean free path λ, which isn't calculated. Correlations that make electrons heavier are left out.", "These are the figures of the magnetic order that is given, and can change much with that order."], "caution": "The crystal's structure or ground state is in some doubt; see the notes after the results.", "structure": {"cell": {"a": 7.101, "c": 3.668}, "sites": [["Ti", "3f", 0.3776, 0, 0], ["Ti", "3g", 0.7606, 0, 0.5], ["Si", "1a", 0, 0, 0], ["Te", "2d", "1/3", "2/3", 0.5]], "relaxed_in": "r²SCAN", "starting_structure": "a guess, made by putting other elements into another crystal's structure, and relaxing or resizing it with learned potentials"}, "values": {"plasma_frequency_eV": 1.44, "rms_fermi_velocity_1e5_m_per_s": 1.48, "resistivity_times_mean_free_path_1e-16_ohm_m2": 39.6, "lowest_plasma_frequency_eV": 1.25, "highest_plasma_frequency_eV": 1.77, "resistivity_times_mean_free_path_along_best_axis_1e-16_ohm_m2": 28.0, "resistivity_times_mean_free_path_along_worst_axis_1e-16_ohm_m2": 50.0, "spin_polarisation_of_current_percent": -4}, "ground_state": {"method": "r²SCAN", "program": "dft", "energy_above_hull_meV_per_atom": 33, "magnetic_order": "ferromagnetic"}, "notes_on_the_results": {"notes": ["The plasma frequency is 1.25 eV in the ab plane and 1.77 along c, with a root mean square of 1.44.", "The resistivity times λ is 50.0 × 10⁻¹⁶ Ω m² in the ab plane and 28.0 along c, with a harmonic mean of 39.6.", "The mean plasma frequency is 1.00 eV for the majority spin and 1.04 eV for the minority spin, which add in squares. In these sums the two spins have 0.47 and 0.18 states per eV and atom, with root-mean-square velocities of 1.21 and 2.00 × 10⁵ m/s. With one relaxation time, the current's spin polarisation is 4%, in favour of the minority spin.", "The remaining notes are on the crystal's structure and ground state.", "DFT often gives a metal weak moments that the real one lacks, so this one's may not be real."]}, "run_times": {"this_property": ["r²SCAN single point with band energies, 5 runs (9 atoms, 672 k-points, spin-polarised): from 25 s (bands at 56 k-points) to 45 s (bands at 320 k-points) on 16 vCPUs (AMD EPYC), summing to 2.8 min.", "BoltzTraP2, band interpolation and Boltzmann transport, 3 runs (9 atoms, 13 bands): from 5 s (56 irreducible k-points) to 5 s (273 irreducible k-points) on 4 vCPUs (Intel Xeon), summing to 15 s.", "Together these used 46 vCPU-minutes."]}}